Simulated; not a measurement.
{"formula": "Sc2Pt3In5", "space_group": "Cmc2_1", "property": "Bader charges", "method": {"name": "r²SCAN, with Bader's analysis of the density", "program": "our DFT code", "known_error": "In our tests on over 100 crystals, our DFT code's and VASP's mean charges of an element differed by 0.01 e in the median, and by about 0.3 e at most, in perchlorates, where our DFT code's match a calculation with all the electrons."}, "notes": ["Sites are numbered by element in the order of the structure's list, and are given only where an element's atoms differ by 0.05 e or more.", "A Bader charge is not an oxidation state: in a salt it's usually smaller, and in an alloy it also counts how the atoms share the space.", "Our own script averages the atoms' charges, and gives any maximum of the density on a bond between two like atoms of a non-metal or metalloid to those atoms.", "Electrons between the atoms, as in an electride, count as an atom's unless the density has a maximum there.", "The values leave out spin–orbit coupling."], "caution": "The crystal's structure or ground state is in some doubt; see the notes after the results.", "structure": {"cell": {"a": 4.34, "b": 26.329, "c": 7.179}, "sites": [["Sc", "4a", 0, 0.0256, 0], ["Sc", "4a", 0, 0.322, 0.139], ["Pt", "4a", 0, 0.1127, 0.7736], ["Pt", "4a", 0, 0.2726, 0.6373], ["Pt", "4a", 0, 0.4586, 0.7728], ["In", "4a", 0, 0.0951, 0.3886], ["In", "4a", 0, 0.2048, 0.3493], ["In", "4a", 0, 0.2073, 0.9257], ["In", "4a", 0, 0.3774, 0.5389], ["In", "4a", 0, 0.4456, 0.1622]], "relaxed_in": "r²SCAN", "starting_structure": "a guess, made by putting other elements into a known structure and scaling its cell"}, "values": {"mean_charges_e": {"Sc": 1.61, "Pt": -1.65, "In": 0.34}, "charges_of_unlike_sites_e": {"Sc1": 1.66, "Sc2": 1.56, "Pt1": -1.7, "Pt2": -1.52, "Pt3": -1.73, "In1": 0.29, "In2": 0.16, "In3": 0.44, "In4": 0.51, "In5": 0.32}, "mean_basin_volumes_Å3": {"Sc": 12.4, "Pt": 26.5, "In": 20.1}}, "ground_state": {"method": "r²SCAN", "program": "our DFT code", "energy_above_hull_meV_per_atom": 72, "magnetic_order": "none"}, "notes_on_the_results": {"notes": ["The remaining notes are on the crystal's structure and ground state.", "The crystal's relaxation moved far from the starting structure."]}, "run_times": {"this_property": ["Our DFT code, r²SCAN single point with Bader charges (20 atoms, 288 k-points): 58 s on 16 vCPUs (Intel Xeon)."]}}